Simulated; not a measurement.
{"material": "Pmc2₁ AlGaN₂(100) [wurtzite (11-20)] on F-43m ZnS(110)", "family": "junctions of semiconductors and insulators", "design": {"substrate": "ZnS", "film": "AlGaN2", "fit": 1}, "method": "One abrupt interface between two stoichiometric slabs in vacuum, at 0 K, with the film strained to the substrate. Indices are on the axes of each space group's standard setting. Each crystal was relaxed beforehand in r²SCAN+rVV10 in VASP. The learned potential PET-MAD ranked its faces and endings, and with D3 chose the arrangement, and but for magnetic metals and some other magnets set the film's thinning and inner displacements and each slab's far face, which DFT holds as they are. r²SCAN+rVV10 in our DFT code (PAW, 480 eV, dipole correction) relaxed up to 6 Å on each side of the interface, and the same atoms of each slab alone, for up to three pairs of endings. The values are those of the pair with the highest work of separation less the cost of its two cuts, which is the potential's less what the bare slabs gain in DFT. Band edges are those of the unstrained bulk crystals in HSE06, plus any spin–orbit shift from r²SCAN in VASP, lined up by the atoms' potentials in each slab's middle, and followed to the interface along any field there.", "check_against_measurements": {"summary": "The valence offsets were compared with published measurements on 103 pairs, whatever face was measured, and the conduction offsets on 40, many of them derived from measured gaps. They were 0.91 and 0.93 eV off (root mean square). Half of the valence offsets were within 0.38 eV, but 19 missed by over 1 eV, and the worst by 3.9 eV. Sorted afterwards, those with a face that is said to be made neutral by a partly filled plane, or with a warning of a field, did no better than predicting no change, and those with a gap of over 6 eV were about 1.2 eV off. The work and the dipole are unchecked. About a fifth of the library was added after this comparison: most of its magnets, ordered alloys and semimetals, every crystal of over 24 atoms, and those with Pr, Nd or a noble gas.", "properties": {"valence offset": {"bar": "missed, with a mean error in a change of 0.92 eV, against a bar of 0.35 and 1.76 for predicting no change", "least_change_taken_as_resolved": "0.95 eV"}, "conduction offset": {"bar": "missed, with a mean error in a change of 0.70 eV, against a bar of 0.35 and 1.42 for predicting no change", "least_change_taken_as_resolved": "0.95 eV"}}}, "known_limit": "Our DFT code often warns that a k-mesh, which is shifted off Γ, lacks the crystal's symmetry. For 107 bulk crystals with that warning, the HSE06 gaps were within 0.1 eV of VASP's. Its effect on the slabs is untested.", "warnings": ["Under this face, AlGaN₂'s ordered cell has planes with unlike shares of Ga and Al, where a random alloy's are alike. So its bare levels and the values belong to this ordering and ending, and needn't be the alloy's.", "AlGaN₂ is a small ordered cell, which stands for a crystal whose mixed atoms are usually disordered. Its gap and band edges may differ from a random one's by a few tenths of an eV.", "Nothing tests how far the two crystals would react in time, or whether this interface could be grown. Other faces, endings or oxygen contents can give very different values."], "substrate": {"formula": "ZnS", "space_group": "F-43m", "lattice_lengths_A": [5.37, 5.37, 5.37], "face": "(110)", "cells_in_the_ending": 1, "outer_planes_before_relaxing": "ZnS, ZnS at 1.9 Å", "on_the_relaxed_bare_face": "each element's outermost atom lies at a depth of 0.0 Å for S and 0.6 Å for Zn", "hse06_gap_eV": 3.4, "r2scan_rvv10_gap_without_spin_orbit_coupling_eV": 2.7, "spin_orbit_coupling_included": true, "bare_ionisation_energy_eV": 6.79, "bare_electron_affinity_eV": 3.39}, "film": {"formula": "AlGaN2", "space_group": "Pmc2_1", "lattice_lengths_A": [3.141, 5.435, 5.088], "face": "(100)", "cells_in_the_ending": 1, "outer_planes_before_relaxing": "Al₂N₂, Ga₂N₂ at 1.6 Å", "on_the_relaxed_bare_face": "each element's outermost atom lies at a depth of 0.0 Å for N, 0.2 Å for Al and 1.5 Å for Ga", "note": "The lattice lengths are the unstrained crystal's, and the bare levels the strained film's.", "hse06_gap_eV": 4.39, "r2scan_rvv10_gap_without_spin_orbit_coupling_eV": 3.55, "spin_orbit_coupling_included": true, "bare_ionisation_energy_eV": 6.65, "bare_electron_affinity_eV": 2.26}, "fit": "3 cells of AlGaN₂(100) on 4 of ZnS(110), with [010] along [001], in 81.6 Å² and 224 atoms; the film is strained by −0.5% and −1.2% in the plane and +0.7% along its normal", "values": {"valence_offset_eV": -0.03, "conduction_offset_eV": 0.95, "work_of_separation_J_per_m2": 0.9, "shortest_distance_across_A": 2.0, "interface_dipole_eV": -0.17, "alignment": "between types I and II, as the two valence edges are nearly level"}, "standard_errors": {}, "definitions": {"valence_offset_eV": "The film's valence edge less the substrate's.", "conduction_offset_eV": "The film's conduction edge less the substrate's.", "work_of_separation_J_per_m2": "The energy to part the interface into two relaxed slabs, with the film still strained.", "shortest_distance_across_A": "The shortest distance between an atom of the substrate and one of the film.", "interface_dipole_eV": "How far joining raises the film's levels against the substrate's, from where a common vacuum level puts them."}, "search": ["the learned potential PET-MAD, with D3's dispersion, relaxed 32 placings of 2 pairs of endings, and has a work of separation of 0.95 J/m² for this one", "ZnS ends, before relaxing and in one cell of its face, in ZnS, ZnS at 1.9 Å", "AlGaN₂ ends, before relaxing and in one cell of its face, in Al₂N₂, Ga₂N₂ at 1.6 Å", "AlGaN₂'s indices are on its ordered cell's axes, and its (100) is the (11-20) face of its parent wurtzite"], "other_endings": ["in the same DFT with AlGaN₂ ending in Ga₂N₂, Al₂N₂ at 1.6 Å, which ranks 0.12 J/m² behind: valence offset −0.24 eV, conduction offset +0.75 eV, dipole −0.09 eV and work of separation 0.77 J/m², with a bare ionisation energy of 6.94 eV for AlGaN₂ and N–Zn nearest across (its joined cell's furthest atom, of Zn, moved 0.86 Å)"], "bonding": "shortest distance across 2.00 Å (N–Zn, the film's atom first); contacts within 1.17 times their covalent radii and 0.7 Å of both atoms' shortest: N–Zn 3.7 per nm² at 2.00–2.06 Å, Al–S 4.9 per nm² at 2.43–2.54 Å, Al–Zn 1.2 per nm² at 2.61 Å", "structure": {"cell_A": [[0.0, 5.37, 0.0], [-15.19, 0.0, 0.0], [0.0, 0.0, 50.4]], "symbols": "Zn S Zn S Zn S Zn S Zn S Zn S Zn S Zn S Zn S Zn S Zn S Zn S Zn S Zn S Zn S Zn S Zn S Zn S Zn S Zn S Zn S Zn S Zn S Zn S Zn S Zn S Zn S Zn S Zn S Zn S Zn S Zn S Zn S Zn S Zn S Zn S Zn S Zn S Zn S Zn S Ga Ga N N Al Al N N Ga Ga N N Al Al N N Ga Ga N N Al Al N N Ga Ga N N Al Al N N Ga Ga N N Al Al N N Ga Ga N N Al Al N N Ga Ga N N Al Al N N Ga Ga N N Al Al N N Ga Ga N N Al Al N N Ga Ga N N Al Al N N Ga Ga N N Al Al N N Ga Ga N N Al Al N N Ga Ga N N Al Al N N Ga Ga N N Al Al N N Ga Ga N N Al Al N N Ga Ga N N Al Al N N Ga Ga N N Al Al N N Ga Ga N N Al Al N N", "substrate_atoms": 80, "positions_from_the_learned_potential_A": [[-9.5, 3.07, 7.58], [-7.6, 4.12, 7.02], [-11.39, 5.37, 8.96], [-9.49, 1.34, 9.06], [-9.49, 2.7, 10.97], [-11.39, 4.05, 10.92], [-7.6, 5.37, 12.84], [-9.49, 1.34, 12.84], [-9.49, 2.69, 14.74], [-7.6, 4.03, 14.74], [-11.39, 0.0, 16.64], [-9.49, 1.34, 16.64], [-9.49, 2.69, 18.53], [-11.39, 4.03, 18.53], [-11.45, 0.02, 20.4], [-9.5, 1.36, 20.4], [-9.45, 2.9, 22.11], [-11.42, 3.98, 22.25], [-10.92, 5.29, 24.05], [-9.58, 1.72, 24.07], [-5.7, 3.07, 7.58], [-3.8, 4.12, 7.02], [-7.59, 5.37, 8.96], [-5.7, 1.34, 9.06], [-5.7, 2.7, 10.97], [-7.59, 4.05, 10.92], [-3.8, 5.37, 12.84], [-5.7, 1.34, 12.84], [-5.7, 2.69, 14.74], [-3.8, 4.03, 14.74], [-7.6, 0.0, 16.64], [-5.7, 1.34, 16.64], [-5.7, 2.69, 18.53], [-7.6, 4.03, 18.53], [-7.58, 0.08, 20.34], [-5.68, 1.38, 20.42], [-5.69, 2.92, 22.14], [-7.58, 4.3, 22.35], [-7.57, 0.8, 23.74], [-5.63, 1.84, 24.15], [-1.9, 3.07, 7.58], [-0.0, 4.12, 7.02], [-3.8, 5.37, 8.96], [-1.9, 1.34, 9.06], [-1.9, 2.7, 10.97], [-3.8, 4.05, 10.92], [-0.0, 5.37, 12.84], [-1.9, 1.34, 12.84], [-1.9, 2.69, 14.74], [-0.0, 4.03, 14.74], [-3.8, 0.0, 16.64], [-1.9, 1.34, 16.64], [-1.9, 2.69, 18.53], [-3.8, 4.03, 18.53], [-3.75, 0.02, 20.42], [-1.86, 1.32, 20.46], [-2.0, 2.53, 22.49], [-3.78, 4.09, 22.34], [-4.28, 5.35, 24.26], [-2.07, 0.94, 24.23], [-13.29, 3.07, 7.58], [-11.39, 4.12, 7.02], [-15.19, 5.37, 8.96], [-13.29, 1.34, 9.06], [-13.29, 2.7, 10.97], [-15.19, 4.05, 10.92], [-11.39, 5.37, 12.84], [-13.29, 1.34, 12.84], [-13.29, 2.69, 14.74], [-11.39, 4.03, 14.74], [0.0, 0.0, 16.64], [-13.29, 1.34, 16.64], [-13.29, 2.69, 18.53], [0.0, 4.03, 18.53], [-0.0, 5.24, 20.54], [-13.33, 1.31, 20.46], [-13.22, 2.46, 22.52], [-15.19, 3.73, 22.41], [-0.01, 5.19, 24.2], [-13.15, 0.82, 24.23], [-4.6, 0.49, 43.2], [-2.07, 1.97, 43.2], [-2.79, 0.28, 43.38], [-0.26, 2.18, 43.38], [-2.19, 4.79, 41.85], [-4.72, 3.04, 41.85], [-0.31, 4.78, 41.82], [-2.84, 3.04, 41.83], [-4.72, 0.33, 40.22], [-2.18, 2.13, 40.22], [-2.76, 0.28, 40.25], [-0.23, 2.18, 40.25], [-2.19, 4.81, 38.66], [-4.72, 3.02, 38.66], [-0.3, 4.78, 38.66], [-2.83, 3.05, 38.66], [-4.72, 0.32, 37.08], [-2.19, 2.14, 37.08], [-2.76, 0.29, 37.08], [-0.23, 2.17, 37.08], [-2.18, 4.81, 35.5], [-4.71, 3.02, 35.5], [-0.29, 4.78, 35.5], [-2.82, 3.05, 35.5], [-4.72, 0.32, 33.92], [-2.19, 2.14, 33.92], [-2.76, 0.29, 33.92], [-0.23, 2.17, 33.92], [-2.18, 4.81, 32.34], [-4.71, 3.02, 32.34], [-0.29, 4.78, 32.34], [-2.82, 3.05, 32.34], [-4.71, 0.32, 30.76], [-2.18, 2.14, 30.76], [-2.76, 0.3, 30.77], [-0.23, 2.16, 30.78], [-2.18, 4.83, 29.2], [-4.7, 3.02, 29.18], [-0.29, 4.77, 29.2], [-2.83, 3.07, 29.2], [-4.67, 0.32, 27.58], [-2.21, 2.21, 27.55], [-2.75, 0.36, 27.63], [-0.27, 2.12, 27.66], [-2.12, 4.81, 26.15], [-4.68, 3.03, 26.09], [-0.3, 4.69, 26.1], [-2.91, 3.19, 26.08], [-9.66, 0.49, 43.2], [-7.13, 1.97, 43.2], [-7.85, 0.28, 43.38], [-5.32, 2.18, 43.38], [-7.25, 4.79, 41.85], [-9.78, 3.04, 41.85], [-5.37, 4.78, 41.82], [-7.9, 3.04, 41.83], [-9.78, 0.33, 40.22], [-7.25, 2.13, 40.22], [-7.82, 0.28, 40.25], [-5.29, 2.18, 40.25], [-7.25, 4.81, 38.66], [-9.78, 3.02, 38.66], [-5.37, 4.78, 38.66], [-7.9, 3.05, 38.66], [-9.78, 0.32, 37.08], [-7.25, 2.14, 37.08], [-7.83, 0.29, 37.08], [-5.3, 2.17, 37.08], [-7.24, 4.81, 35.5], [-9.78, 3.02, 35.5], [-5.36, 4.78, 35.5], [-7.89, 3.05, 35.5], [-9.78, 0.32, 33.92], [-7.25, 2.14, 33.92], [-7.83, 0.29, 33.92], [-5.3, 2.17, 33.92], [-7.24, 4.81, 32.34], [-9.78, 3.02, 32.34], [-5.36, 4.78, 32.34], [-7.89, 3.05, 32.34], [-9.78, 0.32, 30.74], [-7.24, 2.14, 30.77], [-7.83, 0.3, 30.77], [-5.29, 2.17, 30.76], [-7.25, 4.81, 29.22], [-9.77, 3.01, 29.17], [-5.37, 4.78, 29.15], [-7.89, 3.05, 29.2], [-9.79, 0.3, 27.49], [-7.25, 2.15, 27.6], [-7.83, 0.33, 27.62], [-5.3, 2.14, 27.61], [-7.07, 4.66, 26.33], [-9.68, 3.06, 26.07], [-5.3, 4.77, 25.94], [-7.89, 3.13, 26.12], [-14.72, 0.49, 43.2], [-12.19, 1.97, 43.2], [-12.92, 0.28, 43.38], [-10.39, 2.18, 43.38], [-12.31, 4.79, 41.85], [-14.85, 3.04, 41.85], [-10.44, 4.78, 41.82], [-12.97, 3.04, 41.83], [-14.84, 0.33, 40.22], [-12.31, 2.13, 40.22], [-12.89, 0.28, 40.25], [-10.36, 2.18, 40.25], [-12.31, 4.81, 38.66], [-14.84, 3.02, 38.66], [-10.43, 4.78, 38.66], [-12.96, 3.05, 38.66], [-14.84, 0.32, 37.08], [-12.31, 2.14, 37.08], [-12.89, 0.29, 37.08], [-10.36, 2.17, 37.08], [-12.31, 4.81, 35.5], [-14.84, 3.02, 35.5], [-10.42, 4.78, 35.5], [-12.95, 3.05, 35.5], [-14.84, 0.32, 33.92], [-12.31, 2.14, 33.92], [-12.89, 0.29, 33.92], [-10.36, 2.17, 33.92], [-12.31, 4.81, 32.34], [-14.84, 3.02, 32.34], [-10.42, 4.78, 32.34], [-12.95, 3.05, 32.34], [-14.83, 0.32, 30.77], [-12.3, 2.14, 30.77], [-12.88, 0.3, 30.77], [-10.35, 2.17, 30.75], [-12.3, 4.82, 29.2], [-14.83, 3.01, 29.23], [-10.41, 4.77, 29.13], [-12.95, 3.06, 29.2], [-14.83, 0.32, 27.63], [-12.28, 2.18, 27.58], [-12.89, 0.36, 27.67], [-10.34, 2.14, 27.56], [-12.36, 4.8, 26.16], [-14.73, 3.09, 26.31], [-10.52, 4.71, 25.94], [-12.98, 3.14, 26.12]], "relaxed_positions_A": [[-9.5, 3.07, 7.58], [-7.6, 4.12, 7.02], [-11.39, 5.37, 8.96], [-9.49, 1.34, 9.06], [-9.49, 2.7, 10.97], [-11.39, 4.05, 10.92], [-7.6, 5.37, 12.84], [-9.49, 1.34, 12.84], [-9.49, 2.69, 14.74], [-7.6, 4.03, 14.74], [-11.39, 0.0, 16.64], [-9.49, 1.34, 16.64], [-9.49, 2.69, 18.53], [-11.39, 4.03, 18.53], [-11.45, 0.02, 20.41], [-9.5, 1.35, 20.39], [-9.45, 2.89, 22.1], [-11.41, 3.98, 22.24], [-10.93, 5.28, 24.05], [-9.57, 1.71, 24.07], [-5.7, 3.07, 7.58], [-3.8, 4.12, 7.02], [-7.59, 5.37, 8.96], [-5.7, 1.34, 9.06], [-5.7, 2.7, 10.97], [-7.59, 4.05, 10.92], [-3.8, 5.37, 12.84], [-5.7, 1.34, 12.84], [-5.7, 2.69, 14.74], [-3.8, 4.03, 14.74], [-7.6, 0.0, 16.64], [-5.7, 1.34, 16.64], [-5.7, 2.69, 18.53], [-7.6, 4.03, 18.53], [-7.58, 0.08, 20.33], [-5.68, 1.38, 20.42], [-5.69, 2.91, 22.14], [-7.58, 4.29, 22.34], [-7.57, 0.78, 23.72], [-5.64, 1.83, 24.16], [-1.9, 3.07, 7.58], [-0.0, 4.12, 7.02], [-3.8, 5.37, 8.96], [-1.9, 1.34, 9.06], [-1.9, 2.7, 10.97], [-3.8, 4.05, 10.92], [0.0, 5.37, 12.84], [-1.9, 1.34, 12.84], [-1.9, 2.69, 14.74], [0.0, 4.03, 14.74], [-3.8, 0.0, 16.64], [-1.9, 1.34, 16.64], [-1.9, 2.69, 18.53], [-3.8, 4.03, 18.53], [-3.75, 0.02, 20.42], [-1.86, 1.32, 20.45], [-2.01, 2.53, 22.48], [-3.78, 4.09, 22.33], [-4.27, 5.35, 24.26], [-2.06, 0.95, 24.22], [-13.29, 3.07, 7.58], [-11.39, 4.12, 7.02], [-15.19, 5.37, 8.96], [-13.29, 1.34, 9.06], [-13.29, 2.7, 10.97], [-15.19, 4.05, 10.92], [-11.39, 5.37, 12.84], [-13.29, 1.34, 12.84], [-13.29, 2.69, 14.74], [-11.39, 4.03, 14.74], [0.0, 0.0, 16.64], [-13.29, 1.34, 16.64], [-13.29, 2.69, 18.53], [0.0, 4.03, 18.53], [-0.0, 5.24, 20.55], [-13.33, 1.32, 20.45], [-13.23, 2.46, 22.52], [-15.2, 3.74, 22.4], [-0.01, 5.2, 24.2], [-13.15, 0.83, 24.21], [-4.6, 0.49, 43.22], [-2.06, 1.97, 43.22], [-2.79, 0.28, 43.4], [-0.26, 2.18, 43.4], [-2.19, 4.79, 41.87], [-4.72, 3.04, 41.87], [-0.31, 4.79, 41.84], [-2.84, 3.05, 41.85], [-4.71, 0.33, 40.24], [-2.18, 2.13, 40.24], [-2.76, 0.28, 40.27], [-0.23, 2.18, 40.27], [-2.18, 4.81, 38.68], [-4.71, 3.02, 38.68], [-0.3, 4.78, 38.68], [-2.83, 3.05, 38.68], [-4.72, 0.33, 37.1], [-2.18, 2.14, 37.1], [-2.76, 0.29, 37.1], [-0.23, 2.17, 37.1], [-2.18, 4.81, 35.52], [-4.71, 3.02, 35.52], [-0.29, 4.78, 35.52], [-2.82, 3.05, 35.52], [-4.72, 0.33, 33.94], [-2.18, 2.14, 33.94], [-2.76, 0.29, 33.94], [-0.23, 2.17, 33.94], [-2.18, 4.81, 32.36], [-4.71, 3.02, 32.36], [-0.29, 4.78, 32.36], [-2.82, 3.05, 32.36], [-4.71, 0.32, 30.77], [-2.18, 2.15, 30.78], [-2.76, 0.3, 30.79], [-0.23, 2.16, 30.8], [-2.18, 4.83, 29.22], [-4.7, 3.02, 29.2], [-0.29, 4.77, 29.21], [-2.83, 3.07, 29.22], [-4.67, 0.33, 27.59], [-2.21, 2.21, 27.57], [-2.74, 0.36, 27.65], [-0.26, 2.13, 27.68], [-2.12, 4.8, 26.16], [-4.68, 3.04, 26.1], [-0.3, 4.7, 26.11], [-2.9, 3.19, 26.1], [-9.66, 0.49, 43.22], [-7.13, 1.97, 43.22], [-7.85, 0.28, 43.4], [-5.32, 2.18, 43.4], [-7.25, 4.79, 41.87], [-9.78, 3.04, 41.87], [-5.37, 4.79, 41.84], [-7.9, 3.05, 41.85], [-9.78, 0.33, 40.24], [-7.25, 2.13, 40.24], [-7.82, 0.28, 40.27], [-5.29, 2.18, 40.27], [-7.25, 4.81, 38.68], [-9.78, 3.02, 38.68], [-5.36, 4.78, 38.68], [-7.89, 3.05, 38.68], [-9.78, 0.33, 37.1], [-7.25, 2.14, 37.1], [-7.83, 0.29, 37.1], [-5.29, 2.17, 37.1], [-7.24, 4.81, 35.52], [-9.77, 3.02, 35.52], [-5.35, 4.78, 35.52], [-7.89, 3.05, 35.52], [-9.78, 0.33, 33.94], [-7.25, 2.14, 33.94], [-7.83, 0.29, 33.94], [-5.29, 2.17, 33.94], [-7.24, 4.81, 32.36], [-9.77, 3.02, 32.36], [-5.35, 4.78, 32.36], [-7.89, 3.05, 32.36], [-9.77, 0.32, 30.76], [-7.24, 2.14, 30.79], [-7.82, 0.3, 30.79], [-5.29, 2.17, 30.78], [-7.25, 4.82, 29.23], [-9.77, 3.01, 29.18], [-5.37, 4.78, 29.17], [-7.89, 3.05, 29.22], [-9.79, 0.3, 27.51], [-7.24, 2.16, 27.61], [-7.82, 0.33, 27.63], [-5.3, 2.15, 27.62], [-7.08, 4.68, 26.3], [-9.69, 3.07, 26.08], [-5.3, 4.78, 25.95], [-7.89, 3.14, 26.13], [-14.72, 0.49, 43.22], [-12.19, 1.97, 43.22], [-12.92, 0.28, 43.4], [-10.38, 2.18, 43.4], [-12.31, 4.79, 41.87], [-14.85, 3.04, 41.87], [-10.43, 4.79, 41.84], [-12.97, 3.05, 41.85], [-14.84, 0.33, 40.24], [-12.31, 2.13, 40.24], [-12.89, 0.28, 40.27], [-10.36, 2.18, 40.27], [-12.31, 4.81, 38.68], [-14.84, 3.02, 38.68], [-10.43, 4.78, 38.68], [-12.96, 3.05, 38.68], [-14.84, 0.33, 37.1], [-12.31, 2.14, 37.1], [-12.89, 0.29, 37.1], [-10.36, 2.17, 37.1], [-12.3, 4.81, 35.52], [-14.84, 3.02, 35.52], [-10.42, 4.78, 35.52], [-12.95, 3.05, 35.52], [-14.84, 0.33, 33.94], [-12.31, 2.14, 33.94], [-12.89, 0.29, 33.94], [-10.36, 2.17, 33.94], [-12.3, 4.81, 32.36], [-14.84, 3.02, 32.36], [-10.42, 4.78, 32.36], [-12.95, 3.05, 32.36], [-14.82, 0.32, 30.79], [-12.29, 2.14, 30.78], [-12.87, 0.3, 30.79], [-10.34, 2.17, 30.77], [-12.3, 4.82, 29.22], [-14.83, 3.02, 29.24], [-10.41, 4.78, 29.15], [-12.94, 3.06, 29.22], [-14.83, 0.32, 27.64], [-12.29, 2.18, 27.59], [-12.89, 0.36, 27.68], [-10.34, 2.15, 27.58], [-12.36, 4.79, 26.18], [-14.74, 3.09, 26.31], [-10.53, 4.71, 25.95], [-12.99, 3.13, 26.13]], "largest_force_eV_per_A": 0.034}, "run_times": ["structure search with the learned potential PET-MAD and D3 (224 atoms): 528 s on 16 vCPUs (AMD EPYC).", "r²SCAN+rVV10 potentials and edges of a bulk crystal in our DFT code, 2 runs (2 to 8 atoms): 4 to 5 s each on 16 vCPUs (AMD EPYC).", "HSE06 band edges of a bulk crystal in our DFT code, 2 runs (2 to 8 atoms): 7 to 9 s each on 16 vCPUs (AMD EPYC, Intel Xeon).", "r²SCAN+rVV10 relaxation of a slab in our DFT code, 5 runs (80 to 224 atoms): 39 to 633 s each on 16 vCPUs (AMD EPYC, Intel Xeon).", "r²SCAN+rVV10 single point of a slab in our DFT code, 5 runs (80 to 224 atoms): 49 to 212 s each on 16 vCPUs (AMD EPYC)."]}